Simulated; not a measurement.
{"material": "Pm-3m HoRh(100) on Cmc2₁ SrBi₂Ta₂O₉(100)", "family": "metals on semiconductors and insulators", "design": {"substrate": "SrBi2Ta2O9", "film": "HoRh", "fit": 1}, "method": "One abrupt interface between two stoichiometric slabs in vacuum, at 0 K, with the film strained to the substrate. Indices are on the axes of each space group's standard setting. Each crystal was relaxed beforehand in r²SCAN+rVV10 in VASP. The learned potential PET-MAD ranked its faces and endings, and with D3 chose the arrangement, and but for magnetic metals and some other magnets set the film's thinning and inner displacements and each slab's far face, which DFT holds as they are. r²SCAN+rVV10 in our DFT code (PAW, 480 eV, dipole correction) relaxed up to 6 Å on each side of the interface, and the same atoms of each slab alone, for up to three pairs of endings. The values are those of the pair with the highest work of separation less the cost of its two cuts, which is the potential's less what the bare slabs gain in DFT. Band edges are those of the unstrained bulk crystals in HSE06, plus any spin–orbit shift from r²SCAN in VASP, lined up by the atoms' potentials in each slab's middle, and followed to the interface along any field there.", "check_against_measurements": {"summary": "The barriers were compared with published measurements on 249 pairs, whatever face was measured and with a pair's two barriers related by its measured gap, and were 0.45 eV off for electrons and 0.53 for holes (root mean square), with the largest misses on wide gaps. Their differences between two substrates under one metal beat predicting none, though for electrons only narrowly without the gaps of over 5 eV, but those between two metals on one substrate didn't: they were 0.44 eV off against 0.38, though 70% of those measured at 0.2 eV or more had the right sign. The works were compared with those of 62 pairs, mostly from liquid drops on ceramics or glass and then raised by 28% (the median by which the solid metals' calculated surface energies exceed their liquids' measured surface tensions), and were 0.76 J/m² too high on average, most of all on nitrides, SiC and diamond, and their differences were worse than predicting none (1.04 against 0.54 J/m²). The dipole is unchecked. Where two metals' barriers were calculated to differ by 0.65 eV or more, the measured difference was typically a third of that, so a ranking of metals is the calculation's, and may not hold in real contacts. The 25 electron barriers that were calculated at 0.6 eV or less, with 1.5 eV or more for holes, were 0.5 eV too low on average. About a fifth of the library was added after this comparison: most of its magnets, ordered alloys and semimetals, every crystal of over 24 atoms, and those with Pr, Nd or a noble gas. Eleven electron barriers with those metals, seven of them Cr's, were then 0.77 eV off, or 0.43 without Cr on BN, which was 2.2 eV too low. Three more were stopped unfinished.", "properties": {"electron barrier": {"bar": "missed, with an error in a change of substrate of 0.63 eV, against a bar of 0.40 and 1.31 for predicting no change", "least_change_taken_as_resolved": "0.65 eV"}, "hole barrier": {"bar": "missed, with an error in a change of substrate of 0.80 eV, against a bar of 0.40 and 1.71 for predicting no change", "least_change_taken_as_resolved": "0.8 eV"}}, "failed": {"a barrier's change between two metals on one substrate": "an error of 0.44 eV, against a bar of 0.40 and 0.38 for predicting no change", "work of separation": "an error in a change of 1.04 J/m², against a bar of 0.45 and 0.54 for predicting no change"}}, "known_limit": "Against measurements of liquid metals on crystals with a gap, this method's works of separation did worse than predicting no change. They are those of ideal, clean faces, and can be many times the measured ones, above all on diamond, SiC and nitrides. Where our DFT code holds a lanthanide's 4f shell in the core, it uses pslibrary's PAW files with an added f projector. That projector was set by agreement with VASP, so a repeat in VASP isn't wholly independent. Our DFT code often warns that a k-mesh, which is shifted off Γ, lacks the crystal's symmetry. For 107 bulk crystals with that warning, the HSE06 gaps were within 0.1 eV of VASP's. Its effect on the slabs is untested.", "warnings": ["The 4f electrons of Ho are held in the core, as for a trivalent atom, by pslibrary's PAW files with an added f projector that was set by agreement with VASP.", "Only those faces of SrBi₂Ta₂O₉ that have small cells were tried, so it may have one of lower energy.", "Nothing tests how far the two crystals would react in time, or whether this interface could be grown. Other faces, endings or oxygen contents can give very different values."], "caution": "Some of these results are doubtful; see the notes after them.", "substrate": {"formula": "SrBi2Ta2O9", "space_group": "Cmc2_1", "lattice_lengths_A": [24.755, 5.533, 5.518], "face": "(100)", "cells_in_the_ending": 1, "outer_planes_before_relaxing": "O₂, Bi₂ at 1.3 Å, O₂ at 2.3 Å (the cut goes through a plane of O₄, and leaves it partly filled, with O₂)", "on_the_relaxed_bare_face": "each element's outermost atom lies at a depth of 0.0 Å for O, 0.1 Å for Bi, 4.1 Å for Ta and 6.2 Å for Sr", "hse06_gap_eV": 3.74, "r2scan_rvv10_gap_without_spin_orbit_coupling_eV": 2.9, "spin_orbit_coupling_included": true, "bare_ionisation_energy_eV": 6.71, "bare_electron_affinity_eV": 2.97}, "film": {"formula": "HoRh", "space_group": "Pm-3m", "lattice_lengths_A": [3.374, 3.374, 3.374], "face": "(100)", "cells_in_the_ending": 1, "outer_planes_before_relaxing": "Ho, Rh at 1.7 Å", "on_the_relaxed_bare_face": "each element's outermost atom lies at a depth of 0.0 Å for Ho and 1.4 Å for Rh", "note": "The lattice lengths are the unstrained crystal's, and the bare levels the strained film's.", "bare_work_function_eV": 3.05}, "fit": "5 cells of HoRh(100) on 2 of SrBi₂Ta₂O₉(100), with [02-1] along [01-1], in 61.1 Å² and 152 atoms; the film is strained by +3.7% and +3.4% in the plane and −3.0% along its normal", "values": {"electron_barrier_eV": 0.16, "hole_barrier_eV": 3.57, "work_of_separation_J_per_m2": 3.17, "shortest_distance_across_A": 2.13, "interface_dipole_eV": -0.09}, "standard_errors": {"electron_barrier_eV": 0.2, "hole_barrier_eV": 0.2, "interface_dipole_eV": 0.2}, "definitions": {"electron_barrier_eV": "The substrate's conduction edge less the Fermi level.", "hole_barrier_eV": "The Fermi level less the substrate's valence edge.", "work_of_separation_J_per_m2": "The energy to part the interface into two relaxed slabs, with the film still strained.", "shortest_distance_across_A": "The shortest distance between an atom of the substrate and one of the film.", "interface_dipole_eV": "How far joining raises the film's levels against the substrate's, from where a common vacuum level puts them.", "standard_errors": "Rough allowances for tied endings, a field in a slab, charge in r²SCAN's bands or a semimetal's gap on the k-mesh. They aren't statistical, and leave out the method's own error."}, "search": ["the learned potential PET-MAD, with D3's dispersion, relaxed 32 placings of 2 pairs of endings, and has a work of separation of 3.06 J/m² for this one", "SrBi₂Ta₂O₉ ends, before relaxing and in one cell of its face, in O₂, Bi₂ at 1.3 Å, O₂ at 2.3 Å (the cut goes through a plane of O₄, and leaves it partly filled, with O₂)", "HoRh ends, before relaxing and in one cell of its face, in Ho, Rh at 1.7 Å", "the potential has no spin, and was given Y in place of Ho"], "other_endings": ["in the same DFT with HoRh ending in Rh, Ho at 1.7 Å, which ranks 0.33 J/m² behind: electron barrier 0.96 eV, hole barrier 2.78 eV, dipole +0.22 eV and work of separation 2.82 J/m², with a bare work function of 4.15 eV for HoRh and Rh–O nearest across (its joined cell's furthest atom, of O, moved 2.24 Å; less sure, for a rearranged joined cell, a rearranged bare slab and the start of a reaction or of mixing)"], "bonding": "shortest distance across 2.13 Å (Ho–O, the film's atom first); contacts within 1.17 times their covalent radii and 0.7 Å of both atoms' shortest: Ho–O 13.1 per nm² at 2.13–2.29 Å", "structure": {"cell_A": [[5.518, 5.533, 0.0], [-5.518, 5.533, 0.0], [0.0, 0.0, 51.2]], "symbols": "O O Bi Bi O O Ta Ta O O O O Sr Sr O O O O O O Ta Ta O O Bi Bi O O O O Bi Bi O O Ta Ta O O O O Sr Sr O O O O Ta Ta O O O O Bi Bi O O O O Bi Bi O O Ta Ta O O O O Sr Sr O O O O O O Ta Ta O O Bi Bi O O O O Bi Bi O O Ta Ta O O O O Sr Sr O O O O Ta Ta O O O O Bi Bi O O Rh Ho Rh Ho Rh Ho Rh Ho Rh Ho Rh Ho Rh Ho Rh Ho Rh Ho Rh Ho Rh Ho Rh Ho Rh Ho Rh Ho Rh Ho Rh Ho Rh Ho Rh Ho Rh Ho Rh Ho", "substrate_atoms": 112, "positions_from_the_learned_potential_A": [[-4.12, 5.88, 6.7], [4.15, 5.21, 6.7], [-0.22, 6.48, 7.81], [2.54, 4.6, 7.8], [-2.65, 6.31, 9.11], [0.11, 4.76, 9.11], [-2.68, 6.89, 10.91], [0.07, 4.18, 10.91], [-1.22, 8.24, 10.85], [1.53, 2.82, 10.85], [-4.07, 5.57, 11.37], [4.2, 5.49, 11.37], [2.79, 4.14, 12.99], [0.03, 1.39, 12.99], [0.13, 3.92, 12.99], [-2.63, 7.14, 12.99], [4.17, 5.45, 14.7], [-4.11, 5.62, 14.7], [1.6, 2.88, 15.09], [-1.15, 8.18, 15.09], [0.07, 4.16, 15.09], [-2.69, 6.91, 15.09], [0.15, 4.5, 16.94], [-2.61, 6.57, 16.94], [2.55, 4.32, 17.93], [-0.21, 6.75, 17.93], [1.3, 2.82, 19.14], [-1.46, 8.25, 19.14], [4.06, 5.48, 19.21], [-4.22, 5.59, 19.21], [-0.21, 9.52, 20.42], [-2.97, 7.08, 20.42], [2.91, 3.8, 21.41], [0.15, 1.73, 21.41], [2.83, 4.14, 23.26], [0.07, 1.39, 23.26], [4.36, 5.42, 23.26], [-3.91, 5.65, 23.26], [1.41, 2.85, 23.65], [-1.35, 8.22, 23.65], [-2.73, 6.91, 25.36], [0.03, 4.16, 25.36], [0.13, 1.16, 25.36], [2.89, 4.38, 25.36], [-1.33, 8.25, 27.15], [1.42, 2.82, 27.06], [0.09, 1.39, 27.39], [2.84, 4.15, 27.46], [-3.97, 5.6, 27.44], [4.3, 5.49, 27.45], [0.06, 1.77, 29.32], [2.6, 4.04, 29.3], [-1.83, 7.06, 30.61], [5.18, 5.28, 30.97], [-1.05, 8.77, 31.77], [1.82, 2.49, 31.71], [1.39, 5.88, 6.7], [-1.36, 5.21, 6.7], [-0.22, 0.95, 7.81], [-2.98, 4.6, 7.8], [2.87, 6.31, 9.11], [0.11, 10.29, 9.11], [2.83, 6.89, 10.91], [0.07, 9.71, 10.91], [-1.22, 2.71, 10.85], [1.53, 8.35, 10.85], [1.44, 5.57, 11.37], [-1.31, 5.49, 11.37], [-2.73, 4.14, 12.99], [0.03, 6.92, 12.99], [0.13, 9.46, 12.99], [2.89, 7.14, 12.99], [-1.35, 5.45, 14.7], [1.41, 5.62, 14.7], [1.6, 8.42, 15.09], [-1.15, 2.65, 15.09], [0.07, 9.69, 15.09], [2.83, 6.91, 15.09], [0.15, 10.03, 16.94], [2.91, 6.57, 16.94], [-2.97, 4.32, 17.93], [-0.21, 1.22, 17.93], [1.3, 8.35, 19.14], [-1.46, 2.71, 19.14], [-1.46, 5.48, 19.21], [1.3, 5.59, 19.21], [-0.21, 3.98, 20.42], [2.55, 7.08, 20.42], [-2.61, 3.8, 21.41], [0.15, 7.27, 21.41], [-2.69, 4.14, 23.26], [0.07, 6.93, 23.26], [-1.15, 5.42, 23.26], [1.6, 5.65, 23.26], [1.41, 8.38, 23.65], [-1.35, 2.68, 23.65], [2.79, 6.91, 25.36], [0.03, 9.69, 25.36], [0.13, 6.69, 25.36], [-2.63, 4.38, 25.36], [-1.32, 2.71, 27.04], [1.43, 8.34, 27.09], [0.08, 6.91, 27.41], [-2.68, 4.16, 27.45], [1.55, 5.62, 27.32], [-1.21, 5.46, 27.46], [0.33, 7.02, 29.35], [-2.58, 3.7, 29.29], [2.53, 7.14, 29.8], [0.53, 3.6, 30.25], [-0.79, 3.41, 32.01], [2.03, 7.58, 31.79], [-1.7, 7.31, 44.5], [2.72, 3.99, 43.32], [-1.7, 7.32, 41.57], [2.72, 4.0, 39.97], [-1.7, 7.32, 38.33], [2.74, 4.01, 36.63], [-1.74, 7.36, 35.03], [2.85, 3.92, 33.19], [1.61, 6.2, 44.5], [0.51, 8.42, 43.32], [1.61, 6.21, 41.57], [0.51, 8.42, 39.97], [1.62, 6.21, 38.33], [0.51, 8.42, 36.61], [1.56, 6.1, 35.0], [0.57, 8.36, 33.17], [-2.8, 3.99, 44.5], [-3.91, 6.2, 43.32], [-2.8, 4.0, 41.57], [-3.9, 6.21, 39.97], [-2.8, 4.0, 38.33], [-3.9, 6.21, 36.67], [-2.83, 4.04, 35.03], [-3.91, 6.38, 33.3], [0.51, 2.88, 44.5], [-0.59, 5.1, 43.32], [0.51, 2.89, 41.57], [-0.59, 5.1, 39.97], [0.51, 2.89, 38.33], [-0.58, 5.1, 36.69], [0.57, 2.88, 35.11], [-0.75, 5.02, 33.39], [4.92, 5.09, 44.5], [-1.7, 1.78, 43.32], [4.92, 5.1, 41.57], [-1.7, 1.78, 39.97], [4.93, 5.1, 38.33], [-1.7, 1.78, 36.61], [4.96, 5.13, 34.96], [-1.77, 1.85, 33.14]], "relaxed_positions_A": [[-4.12, 5.88, 6.7], [4.15, 5.21, 6.7], [-0.22, 6.48, 7.81], [2.54, 4.6, 7.8], [-2.65, 6.31, 9.11], [0.11, 4.76, 9.11], [-2.68, 6.89, 10.91], [0.07, 4.18, 10.91], [-1.22, 8.24, 10.85], [1.53, 2.82, 10.85], [-4.07, 5.57, 11.37], [4.2, 5.49, 11.37], [2.79, 4.14, 12.99], [0.03, 1.39, 12.99], [0.13, 3.92, 12.99], [-2.63, 7.14, 12.99], [4.17, 5.45, 14.7], [-4.11, 5.62, 14.7], [1.6, 2.88, 15.09], [-1.15, 8.18, 15.09], [0.07, 4.16, 15.09], [-2.69, 6.91, 15.09], [0.15, 4.5, 16.94], [-2.61, 6.57, 16.94], [2.55, 4.32, 17.93], [-0.21, 6.75, 17.93], [1.3, 2.82, 19.14], [-1.46, 8.25, 19.14], [4.06, 5.48, 19.21], [-4.22, 5.59, 19.21], [-0.21, 9.52, 20.42], [-2.97, 7.08, 20.42], [2.91, 3.8, 21.41], [0.15, 1.73, 21.41], [2.83, 4.14, 23.26], [0.07, 1.39, 23.26], [4.36, 5.42, 23.26], [-3.91, 5.65, 23.26], [1.41, 2.85, 23.65], [-1.35, 8.22, 23.65], [-2.73, 6.91, 25.36], [0.03, 4.16, 25.36], [0.13, 1.16, 25.36], [2.89, 4.38, 25.36], [-1.32, 8.25, 27.14], [1.43, 2.82, 27.06], [0.09, 1.39, 27.42], [2.84, 4.14, 27.49], [-3.97, 5.6, 27.44], [4.3, 5.49, 27.45], [0.07, 1.77, 29.33], [2.61, 4.01, 29.31], [-1.76, 6.93, 30.64], [5.15, 5.2, 30.89], [-1.06, 8.7, 31.79], [1.83, 2.37, 31.75], [1.39, 5.88, 6.7], [-1.36, 5.21, 6.7], [-0.22, 0.95, 7.81], [-2.98, 4.6, 7.8], [2.87, 6.31, 9.11], [0.11, 10.29, 9.11], [2.83, 6.89, 10.91], [0.07, 9.71, 10.91], [-1.22, 2.71, 10.85], [1.53, 8.35, 10.85], [1.44, 5.57, 11.37], [-1.31, 5.49, 11.37], [-2.73, 4.14, 12.99], [0.03, 6.92, 12.99], [0.13, 9.46, 12.99], [2.89, 7.14, 12.99], [-1.35, 5.45, 14.7], [1.41, 5.62, 14.7], [1.6, 8.42, 15.09], [-1.15, 2.65, 15.09], [0.07, 9.69, 15.09], [2.83, 6.91, 15.09], [0.15, 10.03, 16.94], [2.91, 6.57, 16.94], [-2.97, 4.32, 17.93], [-0.21, 1.22, 17.93], [1.3, 8.35, 19.14], [-1.46, 2.71, 19.14], [-1.46, 5.48, 19.21], [1.3, 5.59, 19.21], [-0.21, 3.98, 20.42], [2.55, 7.08, 20.42], [-2.61, 3.8, 21.41], [0.15, 7.27, 21.41], [-2.69, 4.14, 23.26], [0.07, 6.93, 23.26], [-1.15, 5.42, 23.26], [1.6, 5.65, 23.26], [1.41, 8.38, 23.65], [-1.35, 2.68, 23.65], [2.79, 6.91, 25.36], [0.03, 9.69, 25.36], [0.13, 6.69, 25.36], [-2.63, 4.38, 25.36], [-1.32, 2.71, 27.04], [1.44, 8.35, 27.09], [0.08, 6.92, 27.43], [-2.67, 4.16, 27.47], [1.55, 5.62, 27.33], [-1.21, 5.47, 27.45], [0.33, 7.05, 29.35], [-2.57, 3.71, 29.3], [2.55, 7.16, 29.84], [0.56, 3.55, 30.38], [-0.83, 3.22, 32.03], [2.0, 7.59, 31.79], [-1.78, 7.18, 44.43], [2.63, 3.87, 43.25], [-1.78, 7.19, 41.49], [2.64, 3.87, 39.9], [-1.78, 7.19, 38.26], [2.66, 3.88, 36.6], [-1.81, 7.21, 35.03], [2.85, 3.76, 33.22], [1.53, 6.08, 44.43], [0.43, 8.29, 43.25], [1.53, 6.08, 41.49], [0.43, 8.3, 39.9], [1.53, 6.09, 38.26], [0.43, 8.28, 36.57], [1.49, 5.95, 34.97], [0.53, 8.23, 33.19], [-2.89, 3.86, 44.43], [-3.99, 6.08, 43.25], [-2.88, 3.87, 41.49], [-3.99, 6.09, 39.9], [-2.88, 3.87, 38.26], [-3.99, 6.09, 36.65], [-2.91, 3.96, 35.01], [-4.01, 6.28, 33.33], [0.42, 2.76, 44.43], [-0.68, 4.97, 43.25], [0.43, 2.77, 41.49], [-0.67, 4.98, 39.9], [0.43, 2.77, 38.26], [-0.67, 4.98, 36.66], [0.49, 2.74, 35.1], [-0.79, 4.87, 33.39], [4.84, 4.97, 44.43], [-1.78, 1.65, 43.25], [4.84, 4.98, 41.49], [-1.78, 1.66, 39.9], [4.84, 4.98, 38.26], [-1.8, 1.66, 36.56], [4.89, 5.0, 34.99], [-1.84, 1.71, 33.15]], "largest_force_eV_per_A": 0.08}, "notes_on_the_results": {"warnings": ["SrBi₂Ta₂O₉'s bare levels, and so the dipole, are those of its partly filled plane, and may be far from a real surface's. So may the line-up, where the crystals hardly bond.", "The Fermi level has reached r²SCAN's own conduction band, whose carriers hold it back, so the barriers are less sure. The edges are read just behind the relaxed atoms.", "The joined cell has rearranged, moving an atom of Bi in SrBi₂Ta₂O₉ by 1.4 Å, and another search could end elsewhere.", "The crystals have begun to react or mix, and the values include that. These atoms have lost at least half of their shortest bonds to their own crystal, and are bonded to the other: 2 O of SrBi₂Ta₂O₉ (from Bi to Ho).", "Alone, the slab of SrBi₂Ta₂O₉ has rearranged, moving an atom of O by 2.9 Å. Its bare levels are that slab's, and the work is measured against it."]}, "run_times": ["structure search with the learned potential PET-MAD and D3 (152 atoms): 455 s on 16 vCPUs (AMD EPYC).", "r²SCAN+rVV10 potentials and edges of a bulk crystal in our DFT code (28 atoms): 16 s on 16 vCPUs (AMD EPYC).", "HSE06 band edges of a bulk crystal in our DFT code (28 atoms): 33 s on 60 vCPUs (AMD EPYC).", "r²SCAN+rVV10 relaxation of a slab in our DFT code, 5 runs (40 to 152 atoms): 52 to 1,795 s each on 16 vCPUs (AMD EPYC, Intel Xeon).", "r²SCAN+rVV10 single point of a slab in our DFT code, 5 runs (40 to 152 atoms): 67 to 748 s each on 16 vCPUs (AMD EPYC, Intel Xeon)."]}